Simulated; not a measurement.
{"material": "Fm-3m Co₂FeAl(100) on P4/nmm Bi₂OS₂(001)", "family": "metals on semiconductors and insulators", "design": {"substrate": "Bi2OS2", "film": "Co2FeAl", "fit": 1}, "method": "One abrupt interface between two stoichiometric slabs in vacuum, at 0 K, with the film strained to the substrate. Indices are on the axes of each space group's standard setting. Each crystal was relaxed beforehand in r²SCAN+rVV10 in VASP. The learned potential PET-MAD ranked its faces and endings, and with D3 chose the arrangement, and but for magnetic metals and some other magnets set the film's thinning and inner displacements and each slab's far face, which DFT holds as they are. r²SCAN+rVV10 in our DFT code (PAW, 480 eV, dipole correction) relaxed up to 6 Å on each side of the interface, and the same atoms of each slab alone, for up to three pairs of endings. The values are those of the pair with the highest work of separation less the cost of its two cuts, which is the potential's less what the bare slabs gain in DFT. Band edges are those of the unstrained bulk crystals in HSE06, plus any spin–orbit shift, lined up by the atoms' potentials in each slab's middle, and followed to the interface along any field there. The spin–orbit shifts of Bi₂OS₂ are HSE06's own, on that build. They're how far the whole zone's edges move, against the mean potential, when the coupling is turned on.", "check_against_measurements": {"summary": "The barriers were compared with published measurements on 249 pairs, whatever face was measured and with a pair's two barriers related by its measured gap, and were 0.45 eV off for electrons and 0.53 for holes (root mean square), with the largest misses on wide gaps. Their differences between two substrates under one metal beat predicting none, though for electrons only narrowly without the gaps of over 5 eV, but those between two metals on one substrate didn't: they were 0.44 eV off against 0.38, though 70% of those measured at 0.2 eV or more had the right sign. The works were compared with those of 62 pairs, mostly from liquid drops on ceramics or glass and then raised by 28% (the median by which the solid metals' calculated surface energies exceed their liquids' measured surface tensions), and were 0.76 J/m² too high on average, most of all on nitrides, SiC and diamond, and their differences were worse than predicting none (1.04 against 0.54 J/m²). The dipole is unchecked. Where two metals' barriers were calculated to differ by 0.65 eV or more, the measured difference was typically a third of that, so a ranking of metals is the calculation's, and may not hold in real contacts. The 25 electron barriers that were calculated at 0.6 eV or less, with 1.5 eV or more for holes, were 0.5 eV too low on average. About a fifth of the library was added after this comparison: most of its magnets, ordered alloys and semimetals, every crystal of over 24 atoms, and those with Pr, Nd or a noble gas. Eleven electron barriers with those metals, seven of them Cr's, were then 0.77 eV off, or 0.43 without Cr on BN, which was 2.2 eV too low. Three more were stopped unfinished.", "properties": {"electron barrier": {"bar": "missed, with an error in a change of substrate of 0.63 eV, against a bar of 0.40 and 1.31 for predicting no change", "least_change_taken_as_resolved": "0.65 eV"}, "hole barrier": {"bar": "missed, with an error in a change of substrate of 0.80 eV, against a bar of 0.40 and 1.71 for predicting no change", "least_change_taken_as_resolved": "0.8 eV"}}, "failed": {"a barrier's change between two metals on one substrate": "an error of 0.44 eV, against a bar of 0.40 and 0.38 for predicting no change", "work of separation": "an error in a change of 1.04 J/m², against a bar of 0.45 and 0.54 for predicting no change"}}, "known_limit": "Against measurements of liquid metals on crystals with a gap, this method's works of separation did worse than predicting no change. They are those of ideal, clean faces, and can be many times the measured ones, above all on diamond, SiC and nitrides.", "warnings": ["Nothing tests how far the two crystals would react in time, or whether this interface could be grown. Other faces, endings or oxygen contents can give very different values."], "caution": "Some of these results are doubtful; see the notes after them.", "substrate": {"formula": "Bi2OS2", "space_group": "P4/nmm", "lattice_lengths_A": [3.951, 3.951, 13.92], "face": "(001)", "cells_in_the_ending": 1, "outer_planes_before_relaxing": "S, Bi at 0.4 Å, S at 2.9 Å", "on_the_relaxed_bare_face": "each element's outermost atom lies at a depth of 0.0 Å for S, 0.4 Å for Bi and 5.4 Å for O", "hse06_gap_eV": 0.66, "r2scan_rvv10_gap_without_spin_orbit_coupling_eV": 1.16, "spin_orbit_coupling_included": true, "bare_ionisation_energy_eV": 5.45, "bare_electron_affinity_eV": 4.79}, "film": {"formula": "Co2FeAl", "space_group": "Fm-3m", "lattice_lengths_A": [5.644, 5.644, 5.644], "face": "(100)", "cells_in_the_ending": 1, "outer_planes_before_relaxing": "Co₂, FeAl at 1.4 Å, Co₂ at 2.8 Å", "on_the_relaxed_bare_face": "each element's outermost atom lies at a depth of 0.0 Å for Co, 1.5 Å for Al and 1.6 Å for Fe", "note": "The lattice lengths are the unstrained crystal's, and the bare levels the strained film's.", "bare_work_function_eV": 4.21}, "fit": "1 cell of Co₂FeAl(100) on 1 of Bi₂OS₂(001), with [01-1] along [100], in 15.6 Å² and 40 atoms; the film is strained by −1.0% and −1.0% in the plane and +1.1% along its normal", "values": {"electron_barrier_eV": null, "hole_barrier_eV": null, "work_of_separation_J_per_m2": 2.53, "shortest_distance_across_A": 2.23, "interface_dipole_eV": null}, "standard_errors": {"electron_barrier_eV": null, "hole_barrier_eV": null, "interface_dipole_eV": null}, "definitions": {"electron_barrier_eV": "The substrate's conduction edge less the Fermi level.", "hole_barrier_eV": "The Fermi level less the substrate's valence edge.", "work_of_separation_J_per_m2": "The energy to part the interface into two relaxed slabs, with the film still strained.", "shortest_distance_across_A": "The shortest distance between an atom of the substrate and one of the film.", "interface_dipole_eV": "How far joining raises the film's levels against the substrate's, from where a common vacuum level puts them.", "standard_errors": "Rough allowances for tied endings, a field in a slab, charge in r²SCAN's bands or a semimetal's gap on the k-mesh. They aren't statistical, and leave out the method's own error."}, "search": ["the learned potential PET-MAD, with D3's dispersion, relaxed 32 placings of 2 pairs of endings, and has a work of separation of 2.58 J/m² for this one", "Bi₂OS₂ ends, before relaxing and in one cell of its face, in S, Bi at 0.4 Å, S at 2.9 Å", "Co₂FeAl ends, before relaxing and in one cell of its face, in Co₂, FeAl at 1.4 Å, Co₂ at 2.8 Å", "the potential has no spin, and was given Ni in place of Co and Cr in place of Fe", "in the search, ferromagnetic Co₂FeAl kept its bulk's structure throughout"], "other_endings": null, "bonding": "shortest distance across 2.23 Å (Co–S, the film's atom first); contacts within 1.17 times their covalent radii and 0.7 Å of both atoms' shortest: Co–S 25.6 per nm² at 2.23–2.24 Å, Fe–S 6.4 per nm² at 2.56 Å", "structure": {"cell_A": [[3.951, 0.0, 0.0], [0.0, 3.951, 0.0], [0.0, 0.0, 53.76]], "symbols": "S Bi S Bi O O Bi S Bi S S Bi S Bi O O Bi S Bi S Fe Al Co Co Fe Al Co Co Fe Al Co Co Fe Al Co Co Fe Al Co Co", "substrate_atoms": 20, "positions_from_the_learned_potential_A": [[0.0, 1.98, 6.77], [1.97, 0.0, 7.11], [1.98, 0.0, 9.6], [0.0, 1.98, 10.93], [0.0, 0.0, 12.19], [1.98, 1.98, 12.19], [1.98, 0.0, 13.44], [0.0, 1.98, 14.79], [0.0, 1.98, 17.3], [1.98, 0.0, 17.66], [0.0, 1.98, 20.64], [1.98, 0.0, 21.0], [1.98, 0.0, 23.5], [0.0, 1.98, 24.85], [0.0, 0.0, 26.11], [1.98, 1.98, 26.11], [1.98, 0.0, 27.36], [0.0, 1.95, 28.92], [0.0, 3.94, 30.79], [0.0, 1.95, 33.07], [0.0, 1.95, 46.99], [1.98, 3.92, 46.99], [0.0, 3.92, 45.56], [1.98, 1.95, 45.56], [1.98, 3.92, 44.14], [0.0, 1.95, 44.14], [1.98, 1.95, 42.71], [0.0, 3.92, 42.71], [0.0, 1.95, 41.28], [1.98, 3.92, 41.28], [0.0, 3.92, 39.86], [1.98, 1.95, 39.86], [1.98, 3.92, 38.43], [0.0, 1.95, 38.43], [1.98, 1.95, 37.01], [0.0, 3.92, 37.01], [0.0, 1.95, 35.58], [1.98, 3.92, 35.58], [0.0, 3.92, 34.15], [1.98, 1.95, 34.15]], "relaxed_positions_A": [[0.0, 1.98, 6.77], [1.97, 0.0, 7.11], [1.98, 0.0, 9.6], [0.0, 1.98, 10.93], [0.0, 0.0, 12.19], [1.98, 1.98, 12.19], [1.98, 0.0, 13.44], [0.0, 1.98, 14.79], [0.0, 1.98, 17.3], [1.98, 0.0, 17.66], [0.0, 1.98, 20.64], [1.98, 0.0, 21.0], [1.98, 0.0, 23.5], [0.0, 1.98, 24.85], [0.0, 0.0, 26.11], [1.98, 1.98, 26.11], [1.98, 0.0, 27.36], [-0.0, 1.96, 28.9], [-0.0, 3.94, 30.89], [0.0, 1.96, 33.01], [0.0, 1.95, 46.95], [1.98, 3.93, 46.95], [0.0, 3.93, 45.53], [1.98, 1.95, 45.53], [1.98, 3.93, 44.1], [0.0, 1.95, 44.1], [1.98, 1.95, 42.67], [0.0, 3.93, 42.67], [0.0, 1.95, 41.25], [1.98, 3.93, 41.25], [0.0, 3.93, 39.82], [1.98, 1.95, 39.82], [1.98, 3.93, 38.39], [0.0, 1.96, 38.4], [1.98, 1.96, 36.94], [0.0, 3.93, 36.94], [0.0, 1.96, 35.56], [1.98, 3.93, 35.5], [0.0, 3.93, 34.04], [1.98, 1.96, 34.06]], "largest_force_eV_per_A": 0.038}, "notes_on_the_results": {"warnings": ["The Fermi level has reached r²SCAN's own conduction band, whose carriers hold it back, so the barriers are less sure. The edges are read just behind the relaxed atoms.", "The joined cell has rearranged, moving an atom of S in Bi₂OS₂ by 3.1 Å, and another search could end elsewhere.", "The crystals have begun to react or mix, and the values include that. These atoms have lost at least half of their shortest bonds to their own crystal, and are bonded to the other: 1 S of Bi₂OS₂ (from Bi to Co).", "The comparison with measurements had no search of the whole zone, and took every spin–orbit shift from r²SCAN, so it doesn't test how the edges of Bi₂OS₂ are found here."], "why_null": "Values of electron_barrier_eV, hole_barrier_eV, interface_dipole_eV and other_endings that aren't known to be sound are left out."}, "run_times": ["structure search with the learned potential PET-MAD and D3 (40 atoms): 91 s on 16 vCPUs (AMD EPYC).", "r²SCAN+rVV10 potentials and edges of a bulk crystal in our DFT code (10 atoms): 5 s on 16 vCPUs (AMD EPYC).", "HSE06 band edges of a bulk crystal in our DFT code (10 atoms): 9 s on 16 vCPUs (AMD EPYC).", "r²SCAN+rVV10 relaxation of a slab in our DFT code, 5 runs (20 to 40 atoms): 22 to 407 s each on 16 vCPUs (AMD EPYC, Intel Xeon).", "r²SCAN+rVV10 single point of a slab in our DFT code, 5 runs (20 to 40 atoms): 42 to 302 s each on 16 vCPUs (AMD EPYC, Intel Xeon).", "HSE06 band edges of Bi₂OS₂, at listed points and over the zone, in our DFT code (10 atoms): 23 s on 16 vCPUs (Intel Xeon).", "HSE06 band edges of Bi₂OS₂ over the zone, without and with spin–orbit coupling, each started from r²SCAN, in our DFT code (10 atoms): 63 s on 16 vCPUs (Intel Xeon)."]}